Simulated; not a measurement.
{"formula": "TiNi2Ga5", "space_group": "I4/mmm", "property": "plasma frequency and Fermi velocity", "method": {"name": "r²SCAN", "program": "The DFT code and BoltzTraP2 26.3.1", "known_error": "In our tests on 28 metals, its plasma frequencies missed the measured ones by 13% in the median and were mostly too high, most of all in the magnets Fe and FeSn, at 1.7 and 2.6 times the measured."}, "notes": ["BoltzTraP2 interpolated the bands from 525 irreducible k-points. The sums over the Fermi surface are at 300 K, without spin–orbit coupling. The plasma frequency is Drude's, unscreened. All electrons are taken to have one mean free path λ, which isn't calculated. Correlations that make electrons heavier are left out."], "values": {"plasma_frequency_eV": 3.62, "rms_fermi_velocity_1e5_m_per_s": 5.02, "resistivity_times_mean_free_path_1e-16_ohm_m2": 20.2, "lowest_plasma_frequency_eV": 2.55, "highest_plasma_frequency_eV": 4.05, "resistivity_times_mean_free_path_along_best_axis_1e-16_ohm_m2": 16.5, "resistivity_times_mean_free_path_along_worst_axis_1e-16_ohm_m2": 37.3}, "structure": {"cell": {"a": 3.886, "c": 14.481}, "sites": [["Ti", "2a", 0, 0, 0], ["Ni", "4e", 0, 0, 0.2396], ["Ga", "2b", 0, 0, 0.5], ["Ga", "8g", 0, 0.5, 0.1417]], "relaxed_in": "r²SCAN", "starting_structure": "a guess, made by putting other elements into a structure that a learned potential had relaxed, and scaling its cell"}, "ground_state": {"method": "r²SCAN", "program": "dft", "energy_above_hull_meV_per_atom": 54, "magnetic_order": "none"}, "notes_on_the_results": {"notes": ["The plasma frequency is 4.05 eV in the ab plane and 2.55 along c, with a root mean square of 3.62. On their own k-mesh, these sums have 0.27 states per eV and atom at the Fermi level.", "The resistivity times λ is 16.5 × 10⁻¹⁶ Ω m² in the ab plane and 37.3 along c, with a harmonic mean of 20.2."]}, "run_times": {"this_property": ["r²SCAN single point with band energies, 2 runs (8 atoms, 400 k-points): 21 s (bands at 87 k-points) and 31 s (bands at 180 k-points) on 4 vCPUs (Intel Xeon).", "r²SCAN single point with band energies, 3 runs (8 atoms, 400 k-points): from 14 s (bands at 320 k-points) to 24 s (bands at 525 k-points) on 16 vCPUs (Intel Xeon), summing to 56 s.", "BoltzTraP2, band interpolation and Boltzmann transport, 3 runs (8 atoms, 4 bands): from 4 s (87 irreducible k-points) to 6 s (525 irreducible k-points) on 4 vCPUs (AMD EPYC), summing to 14 s.", "Together these used 19 vCPU-minutes."]}}